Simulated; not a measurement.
{"material": "Pa-3 PdSb₂(110) on Pm-3m LaAlO₃(110)", "family": "metals on semiconductors and insulators", "design": {"substrate": "LaAlO3 Pm-3m", "film": "PdSb2", "fit": 1}, "method": "One abrupt interface between two stoichiometric slabs in vacuum, at 0 K, with the film strained to the substrate. Indices are on the axes of each space group's standard setting. Each crystal was relaxed beforehand in r²SCAN+rVV10 in VASP. The learned potential PET-MAD ranked its faces and endings, and with D3 chose the arrangement, and but for magnetic metals and some other magnets set the film's thinning and inner displacements and each slab's far face, which DFT holds as they are. r²SCAN+rVV10 in our DFT code (PAW, 480 eV, dipole correction) relaxed up to 6 Å on each side of the interface, and the same atoms of each slab alone, for up to three pairs of endings. The values are those of the pair with the highest work of separation less the cost of its two cuts, which is the potential's less what the bare slabs gain in DFT. Band edges are those of the unstrained bulk crystals in HSE06, plus any spin–orbit shift from r²SCAN in VASP, lined up by the atoms' potentials in each slab's middle, and followed to the interface along any field there.", "check_against_measurements": {"summary": "The barriers were compared with published measurements on 249 pairs, whatever face was measured and with a pair's two barriers related by its measured gap, and were 0.45 eV off for electrons and 0.53 for holes (root mean square), with the largest misses on wide gaps. Their differences between two substrates under one metal beat predicting none, though for electrons only narrowly without the gaps of over 5 eV, but those between two metals on one substrate didn't: they were 0.44 eV off against 0.38, though 70% of those measured at 0.2 eV or more had the right sign. The works were compared with those of 62 pairs, mostly from liquid drops on ceramics or glass and then raised by 28% (the median by which the solid metals' calculated surface energies exceed their liquids' measured surface tensions), and were 0.76 J/m² too high on average, most of all on nitrides, SiC and diamond, and their differences were worse than predicting none (1.04 against 0.54 J/m²). The dipole is unchecked. Where two metals' barriers were calculated to differ by 0.65 eV or more, the measured difference was typically a third of that, so a ranking of metals is the calculation's, and may not hold in real contacts. The 25 electron barriers that were calculated at 0.6 eV or less, with 1.5 eV or more for holes, were 0.5 eV too low on average. About a fifth of the library was added after this comparison: most of its magnets, ordered alloys and semimetals, every crystal of over 24 atoms, and those with Pr, Nd or a noble gas. Eleven electron barriers with those metals, seven of them Cr's, were then 0.77 eV off, or 0.43 without Cr on BN, which was 2.2 eV too low. Three more were stopped unfinished.", "properties": {"electron barrier": {"bar": "missed, with an error in a change of substrate of 0.63 eV, against a bar of 0.40 and 1.31 for predicting no change", "least_change_taken_as_resolved": "0.65 eV"}, "hole barrier": {"bar": "missed, with an error in a change of substrate of 0.80 eV, against a bar of 0.40 and 1.71 for predicting no change", "least_change_taken_as_resolved": "0.8 eV"}}, "failed": {"a barrier's change between two metals on one substrate": "an error of 0.44 eV, against a bar of 0.40 and 0.38 for predicting no change", "work of separation": "an error in a change of 1.04 J/m², against a bar of 0.45 and 0.54 for predicting no change"}}, "known_limit": "Against measurements of liquid metals on crystals with a gap, this method's works of separation did worse than predicting no change. They are those of ideal, clean faces, and can be many times the measured ones, above all on diamond, SiC and nitrides.", "warnings": ["Nothing tests how far the two crystals would react in time, or whether this interface could be grown. Other faces, endings or oxygen contents can give very different values."], "caution": "Some of these results are doubtful; see the notes after them.", "substrate": {"formula": "LaAlO3", "space_group": "Pm-3m", "lattice_lengths_A": [3.775, 3.775, 3.775], "face": "(110)", "cells_in_the_ending": 1, "outer_planes_before_relaxing": "O, LaAlO at 1.3 Å, O₂ at 2.7 Å (the cut goes through a plane of O₂, and leaves it partly filled, with O)", "on_the_relaxed_bare_face": "each element's outermost atom lies at a depth of 0.0 Å for O, 0.9 Å for La and 1.1 Å for Al", "hse06_gap_eV": 4.87, "r2scan_rvv10_gap_without_spin_orbit_coupling_eV": 4.0, "spin_orbit_coupling_included": true, "bare_ionisation_energy_eV": 7.39, "bare_electron_affinity_eV": 2.52}, "film": {"formula": "PdSb2", "space_group": "Pa-3", "lattice_lengths_A": [6.495, 6.495, 6.495], "face": "(110)", "cells_in_the_ending": 1, "outer_planes_before_relaxing": "Pd₂Sb₂, Sb₂ at 1.1 Å, Pd₂Sb₂ at 2.3 Å", "on_the_relaxed_bare_face": "each element's outermost atom lies at a depth of 0.0 Å for Sb and 0.2 Å for Pd", "note": "The lattice lengths are the unstrained crystal's, and the bare levels the strained film's.", "bare_work_function_eV": 4.55}, "fit": "1 cell of PdSb₂(110) on 3 of LaAlO₃(110), with [001] along [1-11], in 60.5 Å² and 141 atoms; the film is strained by +0.7% and +0.7% in the plane and −0.6% along its normal", "values": {"electron_barrier_eV": 1.25, "hole_barrier_eV": 3.62, "work_of_separation_J_per_m2": 0.97, "shortest_distance_across_A": 2.12, "interface_dipole_eV": 0.78}, "standard_errors": {}, "definitions": {"electron_barrier_eV": "The substrate's conduction edge less the Fermi level.", "hole_barrier_eV": "The Fermi level less the substrate's valence edge.", "work_of_separation_J_per_m2": "The energy to part the interface into two relaxed slabs, with the film still strained.", "shortest_distance_across_A": "The shortest distance between an atom of the substrate and one of the film.", "interface_dipole_eV": "How far joining raises the film's levels against the substrate's, from where a common vacuum level puts them."}, "search": ["the learned potential PET-MAD, with D3's dispersion, relaxed 96 placings of 3 pairs of endings, and has a work of separation of 1.13 J/m² for this one", "LaAlO₃ ends, before relaxing and in one cell of its face, in O, LaAlO at 1.3 Å, O₂ at 2.7 Å (the cut goes through a plane of O₂, and leaves it partly filled, with O)", "PdSb₂ ends, before relaxing and in one cell of its face, in Pd₂Sb₂, Sb₂ at 1.1 Å, Pd₂Sb₂ at 2.3 Å"], "other_endings": ["in the same DFT with PdSb₂ ending in Sb₂, Pd₂Sb₂ at 1.2 Å, Sb₂ at 2.3 Å, which ranks 0.23 J/m² behind: electron barrier 1.60 eV, hole barrier 3.27 eV, dipole +0.56 eV and work of separation 0.74 J/m², with a bare work function of 4.68 eV for PdSb₂ and Sb–O nearest across (its joined cell's furthest atom, of Sb, moved 0.78 Å)", "in the same DFT with PdSb₂ ending in Sb, Pd₂Sb₂ at 1.2 Å, Sb₂ at 2.3 Å (the cut goes through a plane of Sb₂, and leaves it partly filled, with Sb), which ranks 0.25 J/m² behind: electron barrier 1.59 eV, hole barrier 3.28 eV, dipole +0.49 eV and work of separation 0.70 J/m², with a bare work function of 4.61 eV for PdSb₂ and Sb–O nearest across (its joined cell's furthest atom, of Sb, moved 0.79 Å)"], "bonding": "shortest distance across 2.12 Å (Sb–O, the film's atom first); contacts within 1.17 times their covalent radii and 0.7 Å of both atoms' shortest: Sb–O 1.7 per nm² at 2.12 Å, Pd–O 3.3 per nm² at 2.26–2.29 Å, Pd–Al 1.7 per nm² at 2.91 Å, Sb–La 3.3 per nm² at 3.22–3.60 Å", "structure": {"cell_A": [[3.775, 5.338, 0.0], [-7.55, 5.338, 0.0], [0.0, 0.0, 46.08]], "symbols": "O La Al O O O La Al O O O La Al O O O La Al O O O La Al O O O La Al O O O La Al O O O La Al O O O La Al O O O La Al O O O La Al O O O La Al O O O La Al O O O La Al O O O La Al O O O La Al O O O La Al O O O La Al O O O La Al O O O La Al O O O La Al O O Sb Sb Pd Pd Sb Sb Sb Sb Pd Pd Sb Sb Sb Sb Pd Pd Sb Sb Sb Sb Pd Pd Sb Sb Sb Sb Pd Pd Sb Sb Sb Sb Pd Pd Sb Sb", "substrate_atoms": 105, "positions_from_the_learned_potential_A": [[-5.66, 4.32, 6.79], [-3.77, 10.61, 7.75], [-1.89, 8.16, 7.86], [-3.77, 7.87, 7.69], [-1.89, 6.62, 9.0], [-1.89, 9.23, 9.32], [-3.78, 7.99, 10.5], [-5.66, 5.34, 10.47], [0.0, 0.02, 10.47], [-5.66, 4.06, 11.88], [-1.89, 6.72, 11.77], [-3.77, 5.34, 13.15], [-1.89, 8.01, 13.15], [-3.77, 8.01, 13.15], [-1.89, 6.67, 14.48], [-5.66, 4.0, 14.48], [-3.77, 8.01, 15.82], [-1.89, 5.34, 15.82], [-3.77, 5.34, 15.82], [-1.89, 9.34, 17.15], [-1.89, 6.67, 17.15], [-3.77, 5.34, 18.49], [-1.89, 8.01, 18.49], [-3.77, 8.01, 18.49], [-1.88, 6.72, 19.89], [-5.65, 4.05, 19.77], [-3.77, 7.99, 21.13], [-1.9, 5.34, 21.18], [-3.78, 5.36, 21.17], [-1.89, 9.22, 22.34], [-1.89, 6.56, 22.7], [-3.79, 5.31, 24.0], [-1.86, 8.09, 23.75], [-3.78, 7.89, 23.83], [-5.65, 4.16, 24.91], [1.89, 4.32, 6.79], [0.0, 5.28, 7.75], [1.89, 2.82, 7.86], [0.0, 2.53, 7.69], [-5.66, 6.62, 9.0], [1.89, 3.9, 9.32], [-0.0, 2.65, 10.5], [1.89, 5.34, 10.47], [0.0, 5.36, 10.47], [1.89, 4.06, 11.88], [-5.66, 6.72, 11.77], [0.0, 0.0, 13.15], [1.89, 2.67, 13.15], [0.0, 2.67, 13.15], [-5.66, 6.67, 14.48], [1.89, 4.0, 14.48], [0.0, 2.67, 15.82], [-5.66, 5.34, 15.82], [0.0, 0.0, 15.82], [1.89, 4.0, 17.15], [-5.66, 6.67, 17.15], [0.0, 0.0, 18.49], [-5.66, 8.01, 18.49], [0.0, 2.67, 18.49], [-5.66, 6.73, 19.91], [1.89, 4.06, 19.76], [-0.01, 2.65, 21.12], [-5.66, 5.33, 21.18], [0.01, 0.01, 21.16], [1.89, 3.88, 22.32], [-5.65, 6.52, 22.73], [-3.78, 10.53, 23.88], [1.86, 2.75, 23.75], [-0.02, 2.61, 23.75], [1.89, 4.19, 24.86], [-1.89, 4.32, 6.79], [-3.77, 5.28, 7.75], [-1.89, 2.82, 7.86], [0.0, 7.87, 7.69], [1.89, 6.62, 9.0], [-1.89, 3.9, 9.32], [-0.0, 7.99, 10.5], [-1.89, 5.34, 10.47], [-3.77, 5.36, 10.47], [-1.89, 4.06, 11.88], [-1.89, 1.38, 11.77], [0.0, 5.34, 13.15], [-1.89, 2.67, 13.15], [-3.77, 2.67, 13.15], [-1.89, 1.33, 14.48], [-1.89, 4.0, 14.48], [-0.0, 8.01, 15.82], [1.89, 5.34, 15.82], [0.0, 5.34, 15.82], [-1.89, 4.0, 17.15], [-1.89, 1.33, 17.15], [0.0, 5.34, 18.49], [-1.89, 2.67, 18.49], [-0.0, 8.01, 18.49], [-1.89, 1.38, 19.88], [-1.89, 4.04, 19.8], [-3.78, 2.69, 21.12], [1.9, 5.33, 21.14], [-0.0, 5.35, 21.18], [-1.91, 3.94, 22.39], [1.89, 6.56, 22.65], [0.04, 5.29, 23.76], [-1.88, 2.74, 23.74], [0.03, 7.91, 23.82], [-1.85, 4.12, 25.01], [-0.29, 5.58, 39.29], [-0.55, 2.54, 39.11], [-6.06, 6.91, 37.81], [-2.15, 4.16, 37.85], [1.99, 4.19, 37.94], [-2.49, 9.63, 38.02], [-3.63, 6.17, 36.95], [0.05, 7.48, 37.04], [1.45, 5.49, 35.65], [-2.28, 8.21, 35.74], [-0.01, 1.45, 35.67], [-0.85, 4.16, 35.59], [-4.65, 8.81, 34.57], [-4.65, 4.88, 34.61], [-2.33, 4.19, 33.4], [-6.11, 6.85, 33.4], [-1.87, 6.84, 33.41], [0.98, 6.87, 33.41], [0.04, 3.52, 32.28], [-3.74, 10.2, 32.25], [-2.33, 8.18, 31.13], [1.43, 5.52, 31.13], [-3.78, 4.17, 31.14], [-4.67, 6.86, 31.13], [-0.94, 6.2, 29.93], [-0.96, 2.17, 29.98], [-6.1, 6.82, 28.9], [-2.43, 4.2, 28.84], [1.93, 4.13, 28.89], [-2.77, 9.46, 28.82], [-3.81, 6.15, 27.5], [-0.03, 7.5, 27.54], [1.37, 5.5, 26.63], [-2.39, 8.1, 26.59], [-0.02, 1.36, 26.74], [-0.84, 4.05, 26.83]], "relaxed_positions_A": [[-5.66, 4.32, 6.79], [-3.77, 10.61, 7.75], [-1.89, 8.16, 7.86], [-3.77, 7.87, 7.69], [-1.89, 6.62, 9.0], [-1.89, 9.23, 9.32], [-3.78, 7.99, 10.5], [-5.66, 5.34, 10.47], [0.0, 0.02, 10.47], [-5.66, 4.06, 11.88], [-1.89, 6.72, 11.77], [-3.77, 5.34, 13.15], [-1.89, 8.01, 13.15], [-3.77, 8.01, 13.15], [-1.89, 6.67, 14.48], [-5.66, 4.0, 14.48], [-3.77, 8.01, 15.82], [-1.89, 5.34, 15.82], [-3.77, 5.34, 15.82], [-1.89, 9.34, 17.15], [-1.89, 6.67, 17.15], [-3.77, 5.34, 18.49], [-1.89, 8.01, 18.49], [-3.77, 8.01, 18.49], [-1.88, 6.73, 19.89], [-5.66, 4.07, 19.76], [-3.77, 7.97, 21.15], [-1.9, 5.34, 21.19], [-3.78, 5.36, 21.15], [-1.9, 9.21, 22.33], [-1.89, 6.56, 22.69], [-3.79, 5.31, 24.06], [-1.87, 8.1, 23.76], [-3.79, 7.9, 23.84], [-5.65, 4.18, 24.92], [1.89, 4.32, 6.79], [0.0, 5.28, 7.75], [1.89, 2.82, 7.86], [0.0, 2.53, 7.69], [-5.66, 6.62, 9.0], [1.89, 3.9, 9.32], [-0.0, 2.65, 10.5], [1.89, 5.34, 10.47], [0.0, 5.36, 10.47], [1.89, 4.06, 11.88], [-5.66, 6.72, 11.77], [0.0, 0.0, 13.15], [1.89, 2.67, 13.15], [0.0, 2.67, 13.15], [-5.66, 6.67, 14.48], [1.89, 4.0, 14.48], [0.0, 2.67, 15.82], [-5.66, 5.34, 15.82], [0.0, 0.0, 15.82], [1.89, 4.0, 17.15], [-5.66, 6.67, 17.15], [0.0, 0.0, 18.49], [-5.66, 8.01, 18.49], [0.0, 2.67, 18.49], [-5.67, 6.74, 19.9], [1.88, 4.07, 19.74], [-0.01, 2.64, 21.14], [-5.66, 5.33, 21.18], [0.0, 0.02, 21.16], [1.89, 3.87, 22.3], [-5.64, 6.53, 22.72], [-3.78, 10.55, 23.89], [1.86, 2.77, 23.75], [-0.01, 2.61, 23.74], [1.88, 4.21, 24.84], [-1.89, 4.32, 6.79], [-3.77, 5.28, 7.75], [-1.89, 2.82, 7.86], [0.0, 7.87, 7.69], [1.89, 6.62, 9.0], [-1.89, 3.9, 9.32], [-0.0, 7.99, 10.5], [-1.89, 5.34, 10.47], [-3.77, 5.36, 10.47], [-1.89, 4.06, 11.88], [-1.89, 1.38, 11.77], [0.0, 5.34, 13.15], [-1.89, 2.67, 13.15], [-3.77, 2.67, 13.15], [-1.89, 1.33, 14.48], [-1.89, 4.0, 14.48], [0.0, 8.01, 15.82], [1.89, 5.34, 15.82], [0.0, 5.34, 15.82], [-1.89, 4.0, 17.15], [-1.89, 1.33, 17.15], [0.0, 5.34, 18.49], [-1.89, 2.67, 18.49], [0.0, 8.01, 18.49], [-1.89, 1.38, 19.88], [-1.89, 4.05, 19.79], [-3.78, 2.68, 21.14], [1.9, 5.32, 21.14], [-0.0, 5.36, 21.17], [-1.91, 3.94, 22.4], [1.89, 6.56, 22.65], [0.04, 5.31, 23.79], [-1.88, 2.76, 23.75], [0.02, 7.93, 23.81], [-1.84, 4.13, 25.02], [-0.27, 5.58, 39.34], [-0.53, 2.54, 39.16], [-6.04, 6.91, 37.85], [-2.13, 4.16, 37.9], [2.01, 4.19, 37.99], [-2.47, 9.63, 38.07], [-3.61, 6.17, 37.0], [0.08, 7.48, 37.09], [1.47, 5.49, 35.69], [-2.26, 8.21, 35.78], [0.02, 1.45, 35.71], [-0.83, 4.16, 35.63], [-4.63, 8.81, 34.62], [-4.63, 4.88, 34.66], [-2.31, 4.19, 33.45], [-6.08, 6.86, 33.45], [-1.84, 6.84, 33.46], [1.0, 6.88, 33.45], [0.06, 3.53, 32.33], [-3.72, 10.2, 32.3], [-2.3, 8.18, 31.18], [1.46, 5.52, 31.17], [-3.77, 4.2, 31.18], [-4.66, 6.88, 31.16], [-0.92, 6.2, 29.98], [-0.95, 2.17, 30.03], [-6.1, 6.84, 28.93], [-2.41, 4.2, 28.88], [1.95, 4.15, 28.91], [-2.76, 9.47, 28.89], [-3.77, 6.18, 27.55], [-0.0, 7.52, 27.6], [1.37, 5.54, 26.64], [-2.36, 8.12, 26.63], [-0.01, 1.36, 26.75], [-0.81, 4.05, 26.88]], "largest_force_eV_per_A": 0.057}, "notes_on_the_results": {"warnings": ["LaAlO₃'s bare levels, and so the dipole, are those of its partly filled plane, and may be far from a real surface's. So may the line-up, where the crystals hardly bond."]}, "run_times": ["structure search with the learned potential PET-MAD and D3 (141 atoms): 719 s on 16 vCPUs (AMD EPYC).", "r²SCAN+rVV10 potentials and edges of a bulk crystal in our DFT code (5 atoms): 4 s on 16 vCPUs (AMD EPYC).", "HSE06 band edges of a bulk crystal in our DFT code (5 atoms): 5 s on 16 vCPUs (AMD EPYC).", "r²SCAN+rVV10 relaxation of a slab in our DFT code, 7 runs (36 to 141 atoms): 110 to 1,209 s each on 16 vCPUs (Intel Xeon).", "r²SCAN+rVV10 single point of a slab in our DFT code, 7 runs (36 to 141 atoms): 64 to 790 s each on 16 vCPUs (Intel Xeon)."]}